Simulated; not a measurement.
{"formula": "Ba8Hf3Sb4O24", "space_group": "I4/mmm", "property": "surface energy and band edges", "of": {"face": "(0 0 1)", "terminations": ["SbO4, with 2 Hf at 0.11 Å beneath it as cut", "O, with 3 O at 0.30 Å beneath it as cut"]}, "method": {"name": "r²SCAN on a slab", "program": "dft"}, "notes": ["The cut breaks 23.5 Ba–O (3.00 to 3.03 Å), 2.9 Hf–O (2.09 Å) and 2.9 Sb–O (1.92 to 1.96 Å) bonds per nm², for the two new faces together.", "The slab's two sides differ, so its energy and stress are their means, and any pair of numbers is in the order of the terminations.", "The slab is bare and stoichiometric. A learned potential (PET-OMat) chose its cut.", "The values leave out spin–orbit coupling.", "The remaining notes are on the crystal's structure and ground state.", "The gap in r²SCAN is typically 20 to 30% too narrow, by our tests."], "caution": "Some of these results are doubtful; see the notes after them.", "values": {"mean_surface_energy_J_per_m2": null, "ionisation_energy_eV": null, "electron_affinity_eV": null}, "structure": {"cell": {"a": 8.256, "c": 16.635}, "sites": [["Ba", "16m", 0.2336, 0.2336, 0.3816], ["Hf", "2a", 0, 0, 0], ["Hf", "4d", 0, 0.5, 0.25], ["Sb", "4c", 0, 0.5, 0], ["Sb", "4e", 0, 0, 0.2424], ["O", "4e", 0, 0, 0.1247], ["O", "4e", 0, 0, 0.3575], ["O", "8g", 0, 0.5, 0.1243], ["O", "8i", 0.2518, 0, 0], ["O", "8j", 0.2298, 0.5, 0], ["O", "16n", 0, 0.2468, 0.2436]], "relaxed_in": "r²SCAN", "starting_structure": "a guess, made by putting other elements into another crystal's structure, and relaxing or resizing it with learned potentials", "slab": {"atoms": 117, "thickness_A": 25.0, "surface_cell": {"a": 8.26, "b": 8.26, "gamma": 90.0}}}, "ground_state": {"method": "r²SCAN", "program": "dft", "energy_above_hull_meV_per_atom": 0, "magnetic_order": "none"}, "notes_on_the_results": {"notes": ["Those differ slightly, which adds to the error of any difference between the runs, and can by itself fail a check.", "As cut, the slab has an electric field inside, from a polar cut or from charge that passes between its sides, and it wasn't relaxed. Another termination of this face needn't have one. Such a field tilts a slab's levels, and makes its energy depend on its thickness. So its figures are unreliable, and none is given as a value."], "on_the_method": {"known_error": "None applies, since it gives no value."}}, "run_times": {"this_property": ["The learned potential PET-OMat, first guess at the structure, which DFT may not use (39 atoms): 11 s on 4 vCPUs (AMD EPYC).", "The learned potential PET-OMat, screening and relaxations of candidate slabs, 6 runs: from 93 s (at most 128 atoms, 1 face) to 9.6 min (at most 128 atoms, 7 faces) on 16 vCPUs, summing to 27 min.", "r²SCAN single point, 22 runs: from 27 s (78 atoms, 6 k-points, cell with vacuum) to 21 min (117 atoms, 42 k-points, cell with vacuum) on 16 vCPUs, summing to 88 min.", "r²SCAN single point, 6 runs (39 atoms): from 35 s (3×3×3 k-mesh) to 46 s (20 k-points) on 4 vCPUs, summing to 4.1 min.", "r²SCAN relaxation in a fixed cell, 4 runs (4 k-points, cell with vacuum): from 95 s (78 atoms, 9 steps) to 12 min (117 atoms, 21 steps) on 16 vCPUs, summing to 21 min.", "r²SCAN single point with band energies, 2 runs (cell with vacuum): 6.5 min (117 atoms, 12 k-points, bands at 17 k-points) and 16 min (195 atoms, 4 k-points, bands at 12 k-points) on 16 vCPUs (Intel Xeon).", "r²SCAN single point with band energies (39 atoms, 16 k-points, bands at 1 k-point): 24 s on 4 vCPUs (AMD EPYC).", "HSE06 single point with band energies (39 atoms, 16 k-points, bands at 1 k-point): 34 s on 16 vCPUs (Intel Xeon).", "HSE06 single point, 2 runs (4 k-points, cell with vacuum): 3.1 min (78 atoms) and 4.5 min (117 atoms) on 16 vCPUs.", "r²SCAN single point, 2 runs (117 atoms, cell with vacuum): 5.4 min (9 k-points) and 22 min (49 k-points) on 16 vCPUs (Intel Xeon).", "Together these used 52 vCPU-hours.", "These runs were for 7 cuts of its faces together."]}}